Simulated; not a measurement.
{"material": "R-3 CaSnF₆(01-12) on P-4m2 HgCdTe₂(100) [zincblende (110)]", "family": "junctions of semiconductors and insulators", "design": {"substrate": "HgCdTe2", "film": "CaSnF6", "fit": 1}, "method": "One abrupt interface between two stoichiometric slabs in vacuum, at 0 K, with the film strained to the substrate. Indices are on the axes of each space group's standard setting. Each crystal was relaxed beforehand in r²SCAN+rVV10 in VASP. The learned potential PET-MAD ranked its faces and endings, and with D3 chose the arrangement, and but for magnetic metals and some other magnets set the film's thinning and inner displacements and each slab's far face, which DFT holds as they are. r²SCAN+rVV10 in our DFT code (PAW, 480 eV, dipole correction) relaxed up to 6 Å on each side of the interface, and the same atoms of each slab alone, for up to three pairs of endings. The values are those of the pair with the highest work of separation less the cost of its two cuts, which is the potential's less what the bare slabs gain in DFT. Band edges are those of the unstrained bulk crystals in HSE06, plus any spin–orbit shift from r²SCAN in VASP, lined up by the atoms' potentials in each slab's middle, and followed to the interface along any field there.", "check_against_measurements": {"summary": "The valence offsets were compared with published measurements on 103 pairs, whatever face was measured, and the conduction offsets on 40, many of them derived from measured gaps. They were 0.91 and 0.93 eV off (root mean square). Half of the valence offsets were within 0.38 eV, but 19 missed by over 1 eV, and the worst by 3.9 eV. Sorted afterwards, those with a face that is said to be made neutral by a partly filled plane, or with a warning of a field, did no better than predicting no change, and those with a gap of over 6 eV were about 1.2 eV off. The work and the dipole are unchecked. About a fifth of the library was added after this comparison: most of its magnets, ordered alloys and semimetals, every crystal of over 24 atoms, and those with Pr, Nd or a noble gas.", "properties": {"valence offset": {"bar": "missed, with a mean error in a change of 0.92 eV, against a bar of 0.35 and 1.76 for predicting no change", "least_change_taken_as_resolved": "0.95 eV"}, "conduction offset": {"bar": "missed, with a mean error in a change of 0.70 eV, against a bar of 0.35 and 1.42 for predicting no change", "least_change_taken_as_resolved": "0.95 eV"}}}, "known_limit": "Our DFT code often warns that a k-mesh, which is shifted off Γ, lacks the crystal's symmetry. For 107 bulk crystals with that warning, the HSE06 gaps were within 0.1 eV of VASP's. Its effect on the slabs is untested.", "warnings": ["Spin–orbit coupling may close or invert HgCdTe₂'s gap, which these edges don't allow for, so they may be out by a few tenths of an eV.", "Under this face, HgCdTe₂'s ordered cell has planes with unlike shares of Hg and Cd, where a random alloy's are alike. So its bare levels and the values belong to this ordering and ending, and needn't be the alloy's.", "HgCdTe₂ is a small ordered cell, which stands for a crystal whose mixed atoms are usually disordered. Its gap and band edges may differ from a random one's by a few tenths of an eV.", "Nothing tests how far the two crystals would react in time, or whether this interface could be grown. Other faces, endings or oxygen contents can give very different values."], "caution": "Some of these results are doubtful; see the notes after them.", "substrate": {"formula": "HgCdTe2", "space_group": "P-4m2", "lattice_lengths_A": [4.609, 4.609, 6.555], "face": "(100)", "cells_in_the_ending": 1, "outer_planes_before_relaxing": "CdTe, HgTe at 2.3 Å", "on_the_relaxed_bare_face": "each element's outermost atom lies at a depth of 0.0 Å for Te, 0.8 Å for Cd and 2.4 Å for Hg", "hse06_gap_eV": 0.43, "r2scan_rvv10_gap_without_spin_orbit_coupling_eV": 0.29, "spin_orbit_coupling_included": true, "bare_ionisation_energy_eV": 5.1, "bare_electron_affinity_eV": 4.67}, "film": {"formula": "CaSnF6", "space_group": "R-3", "lattice_lengths_A": [5.176, 5.176, 15.222], "face": "(01-12)", "cells_in_the_ending": 1, "outer_planes_before_relaxing": "F, F₂ at 1.2 Å, CaSn at 1.8 Å, F₂ at 2.4 Å (the cut goes through a plane of F₂, and leaves it partly filled, with F)", "on_the_relaxed_bare_face": "each element's outermost atom lies at a depth of 0.0 Å for F, 1.7 Å for Sn and 1.9 Å for Ca", "note": "The lattice lengths are the unstrained crystal's, and the bare levels the strained film's.", "hse06_gap_eV": 7.97, "r2scan_rvv10_gap_without_spin_orbit_coupling_eV": 6.47, "spin_orbit_coupling_included": true, "bare_ionisation_energy_eV": 11.19, "bare_electron_affinity_eV": 3.22}, "fit": "4 cells of CaSnF₆(01-12) on 4 of HgCdTe₂(100), with [20-2-1] along [011], in 120.8 Å² and 240 atoms; the film is strained by +2.7% and −3.5% in the plane and +0.4% along its normal", "values": {"valence_offset_eV": -6.19, "conduction_offset_eV": 1.35, "work_of_separation_J_per_m2": 0.23, "shortest_distance_across_A": 2.4, "interface_dipole_eV": -0.11, "alignment": "straddling (type I), with the lower conduction edge in HgCdTe₂ and the higher valence edge in HgCdTe₂"}, "standard_errors": {}, "definitions": {"valence_offset_eV": "The film's valence edge less the substrate's.", "conduction_offset_eV": "The film's conduction edge less the substrate's.", "work_of_separation_J_per_m2": "The energy to part the interface into two relaxed slabs, with the film still strained.", "shortest_distance_across_A": "The shortest distance between an atom of the substrate and one of the film.", "interface_dipole_eV": "How far joining raises the film's levels against the substrate's, from where a common vacuum level puts them."}, "search": ["the learned potential PET-MAD, with D3's dispersion, relaxed 32 placings of 2 pairs of endings, and has a work of separation of 0.33 J/m² for this one", "HgCdTe₂ ends, before relaxing and in one cell of its face, in CdTe, HgTe at 2.3 Å", "CaSnF₆ ends, before relaxing and in one cell of its face, in F, F₂ at 1.2 Å, CaSn at 1.8 Å, F₂ at 2.4 Å (the cut goes through a plane of F₂, and leaves it partly filled, with F)", "HgCdTe₂'s indices are on its ordered cell's axes, and its (100) is the (110) face of its parent zincblende"], "other_endings": ["in the same DFT with HgCdTe₂ ending in HgTe, CdTe at 2.3 Å, which ranks 0.03 J/m² behind: valence offset −5.84 eV, conduction offset +1.70 eV, dipole +0.14 eV and work of separation 0.20 J/m², with a bare ionisation energy of 5.21 eV for HgCdTe₂ and F–Hg nearest across (its joined cell's furthest atom, of F, moved 1.51 Å; less sure, for a rearranged joined cell and a rearranged bare slab)"], "bonding": "shortest distance across 2.40 Å (F–Cd, the film's atom first); contacts within 1.17 times their covalent radii and 0.7 Å of both atoms' shortest: Ca–Te 1.7 per nm² at 3.36–3.38 Å", "structure": {"cell_A": [[4.609, 6.555, 0.0], [-13.827, 6.555, 0.0], [0.0, 0.0, 56.0]], "symbols": "Hg Te Cd Te Hg Te Cd Te Hg Te Cd Te Hg Te Cd Te Hg Te Cd Te Hg Te Cd Te Hg Te Cd Te Hg Te Cd Te Hg Te Cd Te Hg Te Cd Te Hg Te Cd Te Hg Te Cd Te Hg Te Cd Te Hg Te Cd Te Hg Te Cd Te Hg Te Cd Te Hg Te Cd Te Hg Te Cd Te Hg Te Cd Te Hg Te Cd Te F F F Ca Sn F F F F F F Ca Sn F F F F F F Ca Sn F F F F F F Ca Sn F F F F F F Ca Sn F F F F F F Ca Sn F F F F F F Ca Sn F F F F F F Ca Sn F F F F F F Ca Sn F F F F F F Ca Sn F F F F F F Ca Sn F F F F F F Ca Sn F F F F F F Ca Sn F F F F F F Ca Sn F F F F F F Ca Sn F F F F F F Ca Sn F F F F F F Ca Sn F F F F F F Ca Sn F F F F F F Ca Sn F F F F F F Ca Sn F F F", "substrate_atoms": 80, "positions_from_the_learned_potential_A": [[-9.22, 6.11, 7.9], [-6.92, 11.33, 7.11], [-6.91, 9.91, 9.55], [-9.22, 8.26, 9.65], [-9.22, 6.56, 11.93], [-6.91, 11.46, 11.93], [-6.91, 9.83, 14.23], [-9.22, 8.2, 14.23], [-9.22, 6.56, 16.54], [-6.91, 11.46, 16.54], [-6.91, 9.83, 18.84], [-9.22, 8.2, 18.84], [-9.22, 6.56, 21.15], [-6.91, 11.46, 21.15], [-6.91, 9.83, 23.45], [-9.22, 8.2, 23.45], [-9.24, 6.63, 25.88], [-6.91, 11.46, 25.7], [-7.04, 9.65, 27.85], [-9.33, 8.07, 28.24], [-4.61, 6.11, 7.9], [-6.92, 4.78, 7.11], [-6.91, 3.36, 9.55], [-4.61, 8.26, 9.65], [-4.61, 6.56, 11.93], [-6.91, 4.91, 11.93], [-2.3, 9.83, 14.23], [-4.61, 8.2, 14.23], [-4.61, 6.56, 16.54], [-6.91, 4.91, 16.54], [-2.3, 9.83, 18.84], [-4.61, 8.2, 18.84], [-4.61, 6.56, 21.15], [-6.91, 4.91, 21.15], [-2.3, 9.83, 23.45], [-4.61, 8.2, 23.45], [-4.63, 6.81, 26.01], [-6.87, 5.09, 25.64], [-6.79, 3.39, 27.86], [-4.55, 8.43, 28.26], [-9.22, 12.66, 7.9], [2.3, 4.78, 7.11], [2.31, 3.36, 9.55], [0.0, 1.7, 9.65], [0.0, 0.0, 11.93], [2.3, 4.91, 11.93], [-11.52, 9.83, 14.23], [-0.0, 1.65, 14.23], [0.0, 0.0, 16.54], [2.3, 4.91, 16.54], [-11.52, 9.83, 18.84], [-0.0, 1.65, 18.84], [0.0, 0.0, 21.15], [2.3, 4.91, 21.15], [-11.52, 9.83, 23.45], [-0.0, 1.65, 23.45], [-9.29, 12.94, 25.67], [2.16, 4.8, 25.8], [-11.81, 9.29, 27.76], [-0.23, 1.17, 28.08], [-0.0, 6.11, 7.9], [-2.31, 4.78, 7.11], [-2.3, 3.36, 9.55], [0.0, 8.26, 9.65], [-0.0, 6.56, 11.93], [-2.3, 4.91, 11.93], [-2.3, 3.28, 14.23], [-0.0, 8.2, 14.23], [-0.0, 6.56, 16.54], [-2.3, 4.91, 16.54], [-2.3, 3.28, 18.84], [-0.0, 8.2, 18.84], [-0.0, 6.56, 21.15], [-2.3, 4.91, 21.15], [-2.3, 3.28, 23.45], [-0.0, 8.2, 23.45], [0.04, 6.71, 25.93], [-2.31, 5.11, 25.62], [-2.19, 2.93, 27.27], [0.09, 8.33, 28.16], [-2.73, 5.73, 48.89], [-7.3, 6.28, 47.67], [-4.41, 7.85, 47.86], [-6.46, 8.28, 47.12], [-8.75, 4.98, 47.22], [-7.36, 3.81, 46.42], [-4.49, 5.39, 46.72], [-8.85, 5.8, 45.41], [-6.0, 7.7, 45.06], [-3.37, 4.83, 43.81], [-6.19, 4.92, 43.9], [-8.31, 5.27, 43.28], [-6.0, 8.55, 43.28], [-4.65, 7.26, 42.65], [-7.47, 7.32, 42.73], [-4.77, 4.45, 41.48], [-7.74, 4.64, 41.2], [-6.19, 6.68, 39.95], [-9.0, 6.74, 40.03], [-5.35, 8.73, 39.4], [-7.65, 5.45, 39.4], [-6.3, 4.17, 38.77], [-3.35, 5.87, 38.85], [-7.57, 6.27, 37.6], [-4.78, 8.1, 37.32], [-3.23, 10.14, 36.07], [-4.89, 5.29, 36.15], [-7.0, 5.64, 35.52], [-4.69, 8.92, 35.52], [-9.11, 6.0, 34.84], [-6.19, 7.73, 34.95], [-3.6, 4.87, 33.74], [-6.59, 5.09, 33.3], [-5.0, 6.64, 31.58], [-7.72, 6.75, 31.39], [-4.09, 8.64, 31.7], [-6.4, 5.28, 31.35], [-4.94, 3.94, 31.31], [-7.93, 4.05, 31.11], [-6.34, 5.21, 29.37], [-9.65, 9.0, 48.89], [-0.39, 3.01, 47.67], [2.51, 4.57, 47.86], [0.45, 5.0, 47.12], [-1.84, 1.7, 47.22], [-0.44, 0.53, 46.42], [-11.4, 8.67, 46.72], [-1.94, 2.52, 45.41], [0.91, 4.42, 45.06], [-10.28, 8.11, 43.81], [0.72, 1.64, 43.9], [-1.39, 1.99, 43.28], [0.91, 5.27, 43.28], [2.26, 3.98, 42.65], [-0.55, 4.04, 42.73], [-11.68, 7.72, 41.48], [-0.82, 1.36, 41.2], [0.72, 3.4, 39.95], [-2.09, 3.46, 40.03], [1.57, 5.45, 39.4], [-0.74, 2.18, 39.4], [0.61, 0.89, 38.77], [-10.27, 9.15, 38.85], [-0.66, 2.99, 37.6], [2.13, 4.82, 37.32], [3.68, 6.86, 36.07], [-11.8, 8.56, 36.15], [-0.08, 2.36, 35.52], [2.22, 5.64, 35.52], [-2.17, 2.84, 34.62], [0.79, 4.4, 34.96], [-10.35, 8.08, 33.69], [0.62, 1.87, 33.4], [2.16, 4.06, 32.15], [-0.63, 4.05, 32.41], [2.63, 6.25, 31.62], [0.7, 2.81, 31.67], [-11.89, 7.99, 31.01], [-1.07, 1.83, 31.27], [0.8, 3.6, 29.88], [-1.58, 0.81, 48.89], [-1.54, 7.92, 47.67], [-3.25, 2.94, 47.86], [-5.31, 3.36, 47.12], [-2.99, 6.62, 47.22], [-1.6, 5.45, 46.42], [1.27, 7.03, 46.72], [-3.09, 7.44, 45.41], [-4.85, 2.78, 45.06], [2.39, 6.47, 43.81], [-0.43, 6.56, 43.9], [-2.54, 6.91, 43.28], [-4.85, 3.63, 43.28], [-3.5, 2.34, 42.65], [-1.7, 8.96, 42.73], [0.99, 6.09, 41.48], [-1.98, 6.28, 41.2], [-0.43, 8.32, 39.95], [-3.24, 8.38, 40.03], [-4.19, 3.82, 39.4], [-1.89, 7.09, 39.4], [-0.54, 5.81, 38.77], [2.41, 7.51, 38.85], [-1.81, 7.91, 37.6], [-3.63, 3.19, 37.32], [-2.08, 5.23, 36.07], [0.87, 6.92, 36.15], [-1.24, 7.28, 35.52], [-3.54, 4.0, 35.52], [-3.41, 7.52, 35.02], [-4.94, 2.75, 34.9], [2.33, 6.55, 33.75], [-0.49, 6.37, 33.55], [0.77, 8.22, 32.03], [-2.13, 8.25, 32.91], [-2.82, 3.67, 32.09], [-0.92, 7.13, 31.79], [0.46, 6.07, 30.84], [-2.29, 5.75, 31.35], [-1.92, 8.16, 30.44], [-8.5, 4.09, 48.89], [-8.45, 11.2, 47.67], [-10.17, 6.21, 47.86], [-12.22, 6.64, 47.12], [-9.91, 9.9, 47.22], [-8.51, 8.72, 46.42], [-5.64, 10.31, 46.72], [-10.0, 10.72, 45.41], [-11.76, 6.06, 45.06], [-4.52, 9.75, 43.81], [-7.34, 9.84, 43.9], [-9.46, 10.18, 43.28], [-11.76, 6.91, 43.28], [-10.42, 5.62, 42.65], [-8.62, 12.24, 42.73], [-5.92, 9.36, 41.48], [-8.89, 9.55, 41.2], [-7.34, 11.59, 39.95], [-10.15, 11.65, 40.03], [-11.11, 7.09, 39.4], [-8.8, 10.37, 39.4], [-7.46, 9.09, 38.77], [-4.51, 10.79, 38.85], [-8.72, 11.19, 37.6], [-10.54, 6.46, 37.32], [-8.99, 8.5, 36.07], [-6.04, 10.2, 36.15], [-8.15, 10.56, 35.52], [-10.45, 7.28, 35.52], [-10.25, 10.95, 34.85], [-11.93, 6.09, 34.94], [-4.64, 9.59, 33.66], [-7.73, 10.2, 33.34], [-10.77, 5.51, 31.92], [-9.02, 12.15, 31.66], [-9.79, 7.48, 31.64], [-7.58, 10.78, 31.47], [-6.2, 9.39, 31.18], [-9.05, 9.51, 31.08], [-7.42, 11.2, 29.55]], "relaxed_positions_A": [[-9.22, 6.11, 7.9], [-6.92, 11.33, 7.11], [-6.91, 9.91, 9.55], [-9.22, 8.26, 9.65], [-9.22, 6.56, 11.93], [-6.91, 11.46, 11.93], [-6.91, 9.83, 14.23], [-9.22, 8.2, 14.23], [-9.22, 6.56, 16.54], [-6.91, 11.46, 16.54], [-6.91, 9.83, 18.84], [-9.22, 8.2, 18.84], [-9.22, 6.56, 21.15], [-6.91, 11.46, 21.15], [-6.91, 9.83, 23.45], [-9.22, 8.2, 23.45], [-9.23, 6.6, 25.81], [-6.91, 11.46, 25.71], [-7.0, 9.6, 27.79], [-9.29, 8.02, 28.23], [-4.61, 6.11, 7.9], [-6.92, 4.78, 7.11], [-6.91, 3.36, 9.55], [-4.61, 8.26, 9.65], [-4.61, 6.56, 11.93], [-6.91, 4.91, 11.93], [-2.3, 9.83, 14.23], [-4.61, 8.2, 14.23], [-4.61, 6.56, 16.54], [-6.91, 4.91, 16.54], [-2.3, 9.83, 18.84], [-4.61, 8.2, 18.84], [-4.61, 6.56, 21.15], [-6.91, 4.91, 21.15], [-2.3, 9.83, 23.45], [-4.61, 8.2, 23.45], [-4.59, 6.79, 25.95], [-6.85, 5.08, 25.65], [-6.8, 3.33, 27.81], [-4.54, 8.37, 28.26], [-9.22, 12.66, 7.9], [2.3, 4.78, 7.11], [2.31, 3.36, 9.55], [0.0, 1.7, 9.65], [0.0, 0.0, 11.93], [2.3, 4.91, 11.93], [-11.52, 9.83, 14.23], [0.0, 1.65, 14.23], [0.0, 0.0, 16.54], [2.3, 4.91, 16.54], [-11.52, 9.83, 18.84], [0.0, 1.65, 18.84], [0.0, 0.0, 21.15], [2.3, 4.91, 21.15], [-11.52, 9.83, 23.45], [0.0, 1.65, 23.45], [-9.3, 12.96, 25.63], [2.17, 4.81, 25.81], [-11.73, 9.23, 27.64], [-0.16, 1.15, 28.11], [-0.0, 6.11, 7.9], [-2.31, 4.78, 7.11], [-2.3, 3.36, 9.55], [0.0, 8.26, 9.65], [0.0, 6.56, 11.93], [-2.3, 4.91, 11.93], [-2.3, 3.28, 14.23], [0.0, 8.2, 14.23], [0.0, 6.56, 16.54], [-2.3, 4.91, 16.54], [-2.3, 3.28, 18.84], [0.0, 8.2, 18.84], [0.0, 6.56, 21.15], [-2.3, 4.91, 21.15], [-2.3, 3.28, 23.45], [0.0, 8.2, 23.45], [0.05, 6.74, 25.9], [-2.28, 5.08, 25.67], [-2.13, 2.88, 27.29], [0.11, 8.33, 28.2], [-2.7, 5.7, 48.83], [-7.27, 6.25, 47.61], [-4.37, 7.82, 47.79], [-6.43, 8.25, 47.06], [-8.72, 4.95, 47.15], [-7.33, 3.78, 46.35], [-4.46, 5.36, 46.65], [-8.82, 5.77, 45.35], [-5.97, 7.67, 44.99], [-3.33, 4.8, 43.74], [-6.16, 4.89, 43.84], [-8.27, 5.24, 43.21], [-5.97, 8.52, 43.21], [-4.62, 7.23, 42.58], [-7.43, 7.29, 42.66], [-4.73, 4.42, 41.41], [-7.7, 4.61, 41.13], [-6.16, 6.65, 39.89], [-8.97, 6.71, 39.97], [-5.31, 8.7, 39.34], [-7.62, 5.42, 39.34], [-6.27, 4.14, 38.71], [-3.32, 5.84, 38.79], [-7.54, 6.24, 37.54], [-4.75, 8.07, 37.26], [-3.2, 10.11, 36.01], [-4.86, 5.26, 36.09], [-6.96, 5.61, 35.46], [-4.66, 8.89, 35.46], [-9.09, 5.94, 34.85], [-6.18, 7.71, 34.94], [-3.5, 4.75, 33.65], [-6.53, 5.08, 33.29], [-4.99, 6.66, 31.62], [-7.72, 6.83, 31.51], [-4.05, 8.66, 31.6], [-6.42, 5.35, 31.33], [-4.99, 4.0, 31.24], [-7.98, 4.15, 31.18], [-6.42, 5.31, 29.37], [-9.61, 8.97, 48.83], [-0.36, 2.98, 47.61], [2.54, 4.54, 47.79], [0.48, 4.97, 47.06], [-1.81, 1.67, 47.15], [-0.41, 0.5, 46.35], [-11.37, 8.64, 46.65], [-1.91, 2.49, 45.35], [0.94, 4.39, 44.99], [-10.25, 8.08, 43.74], [0.76, 1.61, 43.84], [-1.36, 1.96, 43.21], [0.94, 5.24, 43.21], [2.29, 3.95, 42.58], [-0.52, 4.01, 42.66], [-11.65, 7.69, 41.41], [-0.79, 1.33, 41.13], [0.76, 3.37, 39.89], [-2.05, 3.43, 39.97], [1.6, 5.42, 39.34], [-0.71, 2.15, 39.34], [0.64, 0.86, 38.71], [-10.23, 9.12, 38.79], [-0.62, 2.96, 37.54], [2.17, 4.79, 37.26], [3.72, 6.83, 36.01], [-11.77, 8.53, 36.09], [-0.05, 2.33, 35.46], [2.25, 5.61, 35.46], [-2.16, 2.71, 34.76], [0.81, 4.38, 34.94], [-10.31, 8.02, 33.64], [0.64, 1.85, 33.37], [2.13, 4.05, 32.12], [-0.7, 4.01, 32.48], [2.68, 6.2, 31.53], [0.63, 2.82, 31.65], [-11.94, 8.02, 30.99], [-1.14, 1.83, 31.3], [0.59, 3.65, 29.9], [-1.55, 0.78, 48.83], [-1.51, 7.89, 47.61], [-3.22, 2.91, 47.79], [-5.28, 3.33, 47.06], [-2.96, 6.59, 47.15], [-1.56, 5.42, 46.35], [1.3, 7.0, 46.65], [-3.06, 7.41, 45.35], [-4.82, 2.75, 44.99], [2.43, 6.44, 43.74], [-0.4, 6.53, 43.84], [-2.51, 6.88, 43.21], [-4.82, 3.6, 43.21], [-3.47, 2.31, 42.58], [-1.67, 8.93, 42.66], [1.03, 6.06, 41.41], [-1.94, 6.25, 41.13], [-0.4, 8.29, 39.89], [-3.21, 8.35, 39.97], [-4.16, 3.78, 39.34], [-1.86, 7.06, 39.34], [-0.51, 5.78, 38.71], [2.44, 7.48, 38.79], [-1.77, 7.88, 37.54], [-3.59, 3.15, 37.26], [-2.05, 5.2, 36.01], [0.9, 6.89, 36.09], [-1.2, 7.25, 35.46], [-3.51, 3.97, 35.46], [-3.4, 7.46, 35.03], [-4.96, 2.75, 34.93], [2.38, 6.49, 33.69], [-0.47, 6.39, 33.51], [0.74, 8.33, 32.08], [-2.14, 8.22, 32.94], [-2.83, 3.73, 31.8], [-0.89, 7.21, 31.76], [0.51, 6.12, 30.89], [-2.23, 5.82, 31.28], [-1.94, 8.28, 30.49], [-8.46, 4.06, 48.83], [-8.42, 11.17, 47.61], [-10.13, 6.18, 47.79], [-12.19, 6.61, 47.06], [-9.87, 9.87, 47.15], [-8.48, 8.69, 46.35], [-5.61, 10.28, 46.65], [-9.97, 10.69, 45.35], [-11.73, 6.03, 44.99], [-4.49, 9.72, 43.74], [-7.31, 9.81, 43.84], [-9.42, 10.15, 43.21], [-11.73, 6.88, 43.21], [-10.38, 5.59, 42.58], [-8.58, 12.21, 42.66], [-5.89, 9.33, 41.41], [-8.86, 9.52, 41.13], [-7.31, 11.56, 39.89], [-10.12, 11.62, 39.97], [-11.07, 7.06, 39.34], [-8.77, 10.34, 39.34], [-7.42, 9.06, 38.71], [-4.47, 10.76, 38.79], [-8.69, 11.16, 37.54], [-10.51, 6.43, 37.26], [-8.96, 8.47, 36.01], [-6.01, 10.17, 36.09], [-8.12, 10.53, 35.46], [-10.42, 7.25, 35.46], [-10.22, 10.89, 34.84], [-11.91, 6.06, 34.94], [-4.61, 9.56, 33.62], [-7.68, 10.2, 33.32], [-10.76, 5.52, 31.9], [-8.98, 12.15, 31.69], [-9.82, 7.48, 31.5], [-7.56, 10.78, 31.44], [-6.18, 9.39, 31.18], [-9.06, 9.53, 31.12], [-7.42, 11.19, 29.53]], "largest_force_eV_per_A": 0.073}, "notes_on_the_results": {"warnings": ["CaSnF₆'s bare levels, and so the dipole, are those of its partly filled plane, and may be far from a real surface's. So may the line-up, where the crystals hardly bond.", "The joined cell has rearranged, moving an atom of F in CaSnF₆ by 1.6 Å, and another search could end elsewhere.", "Alone, the slab of CaSnF₆ has rearranged, moving an atom of F by 1.5 Å. Its bare levels are that slab's, and the work is measured against it."]}, "run_times": ["structure search with the learned potential PET-MAD and D3 (240 atoms): 1,126 s on 16 vCPUs (AMD EPYC).", "r²SCAN+rVV10 potentials and edges of a bulk crystal in our DFT code, 2 runs (4 to 8 atoms): 4 to 6 s each on 16 vCPUs (AMD EPYC).", "HSE06 band edges of a bulk crystal in our DFT code, 2 runs (4 to 8 atoms): 7 to 8 s each on 16 vCPUs (AMD EPYC).", "r²SCAN+rVV10 relaxation of a slab in our DFT code, 5 runs (80 to 240 atoms): 162 to 3,799 s each on 16 vCPUs (Intel Xeon).", "r²SCAN+rVV10 single point of a slab in our DFT code, 2 runs (240 atoms): 343 to 467 s each on 60 vCPUs (AMD EPYC, Intel Xeon).", "r²SCAN+rVV10 single point of a slab in our DFT code, 3 runs (80 to 160 atoms): 173 to 185 s each on 16 vCPUs (Intel Xeon)."]}